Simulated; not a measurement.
{"material": "amorphous Si₇₇Ta₂₃ oxynitride with 37% N", "family": "silicate, aluminate and oxynitride glasses", "design": {"Al": 0, "Mg": 0, "Sr": 0, "La": 0, "Y": 0, "Sc": 0, "Ta": 23, "Ti": 0, "nitrogen": 37}, "nominal_atomic_percent": {"Si": 27.65, "Ta": 8.26, "O": 40.38, "N": 23.71}, "method": "One small cell of this glass, which a learned potential quenched from the melt. r²SCAN in the DFT code relaxed the atoms without spin, in a cell whose volume the potential had set, and HSE06 was run on the result. A gap lies between a cell's highest filled and lowest empty levels at Γ, so tail and defect states count. The formation energy is from the elements' crystals and O₂ and N₂ molecules, with no correction. The quench is many orders of magnitude faster than any real melt's, and the glass has no hydrogen or pores, so a deposited film may be denser or lighter. This composition may crystallise, unmix or lose nitrogen when it is really melted.", "check_against_measurements": "None of these values has been checked against measurements.", "atoms_in_the_cell": {"N": 20, "O": 33, "Si": 24, "Ta": 6}, "shows_crystalline_order": false, "formation_energy_ev_per_atom": -2.092, "r2scan_gap_ev": 1.714, "hse06_gap_ev": 2.621, "relaxation": {"converged": true, "steps": 7, "energy_change_ev": -0.24, "largest_force_left_ev_per_angstrom": 0.025}, "structure_from_the_learned_potential": {"cubic_cell_side_angstrom": 10.446, "positions_angstrom": {"N": [[0.957, 2.09, 5.388], [7.241, 6.756, 4.809], [5.96, 7.989, 1.351], [4.349, 3.607, 10.006], [9.037, 2.264, 7.072], [8.863, 7.179, 2.033], [7.246, 0.044, 8.776], [3.945, 9.946, 2.34], [0.315, 1.778, 2.435], [2.308, 3.07, 8.012], [7.997, 8.452, 6.953], [6.994, 5.059, 0.449], [0.419, 7.423, 6.923], [5.163, 7.94, 6.212], [5.238, 5.392, 7.808], [1.483, 8.058, 2.328], [7.888, 2.239, 2.171], [5.265, 2.743, 7.764], [9.183, 5.067, 6.035], [1.748, 0.022, 0.754]], "O": [[5.886, 7.919, 8.654], [2.581, 2.539, 1.443], [2.532, 8.907, 6.263], [3.215, 7.135, 7.956], [6.407, 4.191, 5.676], [2.706, 5.559, 2.44], [1.807, 9.21, 8.758], [6.59, 1.034, 6.196], [7.674, 3.981, 8.133], [10.326, 4.28, 8.471], [0.672, 2.325, 10.104], [9.595, 8.361, 4.804], [7.775, 4.544, 3.587], [3.107, 1.69, 3.776], [9.223, 10.022, 2.606], [3.659, 3.711, 5.848], [8.164, 8.06, 9.723], [3.306, 7.435, 4.252], [4.238, 10.027, 4.914], [3.949, 9.149, 10.332], [3.457, 0.976, 9.189], [0.789, 6.376, 4.27], [1.881, 4.623, 10.3], [5.865, 1.162, 3.72], [1.364, 4.805, 6.181], [6.889, 2.29, 9.825], [8.677, 1.096, 4.698], [6.983, 9.423, 4.636], [8.825, 0.698, 0.451], [1.502, 10.25, 3.582], [5.015, 3.841, 2.188], [10.122, 10.231, 6.538], [6.085, 0.162, 0.826]], "Si": [[9.848, 1.294, 5.915], [3.819, 8.549, 5.351], [3.798, 2.51, 8.73], [7.623, 5.23, 5.095], [4.318, 0.567, 3.652], [9.152, 3.965, 7.38], [1.269, 1.654, 1.008], [2.235, 9.614, 2.208], [5.032, 9.365, 1.115], [9.646, 8.649, 6.409], [2.111, 6.805, 3.328], [7.073, 0.579, 4.713], [1.943, 8.118, 7.54], [9.162, 1.134, 2.039], [0.279, 5.966, 5.841], [1.173, 3.622, 9.223], [4.854, 7.076, 7.668], [1.456, 1.446, 3.832], [7.318, 8.755, 8.497], [6.836, 8.092, 5.614], [2.077, 3.359, 6.308], [2.715, 10.077, 9.808], [7.285, 0.752, 10.372], [5.074, 4.082, 6.621]], "Ta": [[3.325, 4.18, 1.18], [7.446, 7.086, 0.781], [6.082, 4.276, 9.326], [6.932, 3.794, 2.125], [9.956, 8.35, 2.976], [7.177, 1.79, 7.795]]}}, "structure_relaxed_by_dft": {"cubic_cell_side_angstrom": 10.446, "positions_angstrom": {"N": [[0.96, 2.083, 5.369], [7.168, 6.71, 4.834], [5.982, 8.001, 1.366], [4.366, 3.588, 10.005], [9.032, 2.252, 7.066], [8.845, 7.213, 2.073], [7.224, 0.059, 8.803], [3.952, 9.932, 2.362], [0.322, 1.814, 2.399], [2.329, 3.089, 8.006], [7.976, 8.468, 6.953], [6.923, 5.098, 0.453], [0.408, 7.427, 6.935], [5.15, 7.945, 6.217], [5.26, 5.39, 7.789], [1.458, 8.063, 2.34], [7.831, 2.251, 2.094], [5.261, 2.745, 7.744], [9.181, 5.065, 6.048], [1.786, 0.033, 0.747]], "O": [[5.884, 7.899, 8.674], [2.587, 2.543, 1.427], [2.512, 8.868, 6.251], [3.216, 7.117, 7.971], [6.429, 4.129, 5.673], [2.69, 5.547, 2.456], [1.84, 9.214, 8.744], [6.634, 0.915, 6.245], [7.679, 3.952, 8.138], [10.33, 4.271, 8.473], [0.707, 2.314, 10.063], [9.58, 8.346, 4.811], [7.827, 4.519, 3.602], [3.111, 1.707, 3.765], [9.215, 10.064, 2.58], [3.666, 3.723, 5.818], [8.157, 8.084, 9.725], [3.318, 7.464, 4.22], [4.21, 10.055, 4.952], [3.977, 9.151, 10.336], [3.463, 0.983, 9.189], [0.803, 6.371, 4.289], [1.922, 4.594, 10.305], [5.859, 1.157, 3.77], [1.368, 4.815, 6.214], [6.9, 2.314, 9.805], [8.657, 1.082, 4.695], [6.952, 9.381, 4.596], [8.846, 0.735, 0.422], [1.483, 10.264, 3.562], [4.999, 3.811, 2.212], [10.112, 10.225, 6.524], [6.093, 0.18, 0.842]], "Si": [[9.839, 1.289, 5.91], [3.815, 8.549, 5.353], [3.819, 2.51, 8.733], [7.626, 5.21, 5.1], [4.316, 0.559, 3.668], [9.147, 3.95, 7.385], [1.268, 1.648, 0.977], [2.233, 9.602, 2.21], [5.052, 9.377, 1.131], [9.625, 8.644, 6.408], [2.114, 6.814, 3.329], [7.064, 0.528, 4.727], [1.953, 8.099, 7.543], [9.146, 1.176, 2.011], [0.276, 5.969, 5.849], [1.187, 3.634, 9.21], [4.853, 7.082, 7.669], [1.461, 1.452, 3.812], [7.303, 8.769, 8.501], [6.822, 8.071, 5.611], [2.104, 3.379, 6.311], [2.75, 10.069, 9.8], [7.282, 0.8, 10.389], [5.093, 4.077, 6.608]], "Ta": [[3.335, 4.183, 1.206], [7.456, 7.108, 0.778], [6.081, 4.29, 9.329], [6.92, 3.838, 2.15], [9.938, 8.386, 2.969], [7.164, 1.781, 7.782]]}}, "run_times": ["a learned potential's quench at 7 K/ps in LAMMPS, 4 melts to a run, 4 runs (401 atoms): 5,272 to 5,319 s each on 4 vCPUs (AMD EPYC).", "a learned potential's quench of 6 small cells in LAMMPS (81 atoms): 233 s on 4 vCPUs (AMD EPYC).", "r²SCAN relaxation, 6 runs (75 to 83 atoms): 40 to 82 s each on 16 vCPUs (AMD EPYC, Intel Xeon).", "r²SCAN single point, 6 runs (75 to 83 atoms): 6 to 12 s each on 16 vCPUs (AMD EPYC, Intel Xeon).", "HSE06 single point, 6 runs (75 to 83 atoms): 13 to 23 s each on 16 vCPUs (AMD EPYC)."]}